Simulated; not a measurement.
{"reaction": "MoF5 + Si2H6 → MoHF4 + SiH3SiH2F", "what": "Exchange of ligands in the gas: F on Mo changes places with H on the Si of Si2H6.", "about": "One reaction of two uncharged molecules in the gas. The first is a precursor for atomic layer or chemical vapour deposition, a fragment of one or the product of its earlier exchanges, and the other a co-reactant, etchant, by-product or radical that it may meet. Such reactions run where doses overlap, and are only analogues of those on a surface. The reaction was listed by rule, so the same pair may react faster in another way, and its molecules may never have been made. Each is taken as a monomer, though some, such as BH3 and many of Al's, dimerise. Formulas show which atoms are joined, and no multiple bonds.", "method": {"program": "PySCF 2.15.1, in Gaussian basis sets with density fitting. Elements beyond Kr have scalar-relativistic core potentials, and lighter ones no relativity.", "search": "The learned potential OrbMol-v2 searched each molecule's shapes, conformers and spins. It sought the path from random guesses with the bonds half made, and by drawing the free molecules together, and followed each saddle down on both sides. Isomers of one complex are taken to interconvert freely.", "structures": "The lowest few forms of each molecule and the lowest path's saddles were relaxed in ωB97X-D3(BJ), in def2-TZVP with def2-SVP on C and H. So were that path's intermediates, and the reactants' complex and the deepest one where the potential binds them by over 34 kJ/mol, in one whole spin. That functional also gave the harmonic vibrations (by finite differences), the dipoles, the Mayer bond orders and the Hirshfeld charges, whose free atoms are spherical, spin-restricted Hartree–Fock ones. A structure that is marked as repeated is ωB97X-V's instead, as are its vibrations.", "energies": "Single points on those structures in def2-TZVPD, with no counterpoise correction. ωB97M-V is the main method, and each molecule has the spin that is lowest in it. Open shells are unrestricted, and so is a singlet saddle, pair's complex or molecule with a partly filled d shell, where ωB97X-D3(BJ) finds that lower. Those states were tested for stability only in that functional, from which the others start. The d⁰ molecules of Cr, Ru and Os were tested too, unless a doubt says otherwise, but are taken as open shells only where all four functionals prefer that by 8 kJ/mol or more, since exact exchange favours it. Other singlet molecules are restricted and untested. r²SCAN has no exact exchange, and usually puts barriers too low. Spin–orbit coupling is left out, but for the levels of free O, OH and halogen atoms, which are from separate first-order PBE0 runs in our DFT code.", "CCSD(T)": "On restricted Hartree–Fock orbitals with a frozen core, in def2-TZVPP, plus MP2's change on going to def2-QZVPP. It isn't extrapolated to a complete basis. Transition metals' outer s and p shells, and the d shells of Ga to Br and In to I, are correlated in these valence bases with no counterpoise correction, which overbinds their saddles and complexes (by up to 26 kJ/mol, or 39%, in a few tests in MP2).", "thermal_terms": "Ideal gases at 1 bar, of rigid rotors with unscaled harmonic vibrations, each in one conformer. The entropy of modes under about 100 cm⁻¹ is damped by Grimme's formula. All the methods share these terms.", "rates": "Transition-state theory from the free reactants over each saddle, with Eckart's tunnelling. That is in series with their meeting, as hard spheres 5 Å across, and with the products' parting, by detailed balance with such a meeting (or for a single product, with its falling apart at kT/h). They're forward rates, in the limit of high pressure, with any complex in a steady state. An error of 10 kJ/mol changes one eightfold at 300 °C. The shared entropies' error can be tenfold too, and isn't in the spread."}, "known_errors": ["Against measurements on small molecules, ωB97M-V missed three of our five marks. Its reaction enthalpies are off by 7 kJ/mol on average (8%) in 27 cases with no transition metal, which passed, and by 20 (24%) in 14 with one, which missed. Its 16 rates of abstraction are off threefold on average, which passed. Its 12 other rates are off twentyfold, and their changes between like cases by 106%, which missed. The worst are its only two of transition metals: Ti(NMe2)4 with NH3 is ten million times too slow, for no known reason, and Fe(CO)4 with H2, which changes spin, 20,000 times too fast. Its 20 activation energies are off by 7 kJ/mol (42%), which missed. In that order CCSD(T), which lacks that Ti case, is off by 6%, 16%, elevenfold, eightfold and 21%. Four more cases have no calculated rate. Nearly all the rates are of silanes and germanes, and none is of Mo, W, Ru, Rh or Ir, nor of an exchange between centres, a silylation, an addition to an oxo or a transfer of O.", "In 47 random cases with a rate, most of them small, a separate search from other random starts gave one over ten times higher in 1 (2%), by 300,000 times, and over ten times lower in 2.", "DFT refines only the potential's lowest saddle for a stage, unless that fails. "], "molecules": {"MoF5": {"spin": "doublet", "reacting_bonds": ["Mo–F 1.81 Å, order 0.96"], "charges_e": ["Mo +1.08"], "dipole_D": 0.73, "symmetry_number": 2}, "Si2H6": {"spin": "singlet", "reacting_bonds": ["Si–H 1.49 Å, order 0.95"], "charges_e": ["Si +0.20"], "dipole_D": 0.0, "symmetry_number": 6}, "MoHF4": {"spin": "doublet", "reacting_bonds": ["Mo–H 1.65 Å, order 0.97"], "charges_e": ["Mo +0.96"], "dipole_D": 0.42, "symmetry_number": 2}, "SiH3SiH2F": {"spin": "singlet", "reacting_bonds": ["Si–F 1.61 Å, order 1.06"], "charges_e": ["Si +0.33"], "dipole_D": 1.31, "symmetry_number": 1}}, "reaction_enthalpy_at_298_K_kJ_mol": {"ωB97M-V": -31.7, "PW6B95-D3(BJ)": -27.4, "PBE0-D3(BJ)": -22.3, "r²SCAN-D4": -12.8, "CCSD(T)": -34.5, "range": "21.7 kJ/mol, 84% of their mean size", "signs": "agree"}, "of_which_zero_point_kJ_mol": 2.5, "reaction_entropy_at_298_K_J_mol_K": 13.3, "ωB97M-V_reaction_free_energy_at_1_bar_kJ_mol": {"100 °C": -36.9, "200 °C": -38.4, "300 °C": -40.0, "400 °C": -41.6}, "paths": [{"whole_spin": "doublet", "tries": 192, "path": "The lowest found. A lower one may exist.", "stages": [{"repeated": "So it was repeated in ωB97X-V, which gave any structure and vibrations here. ", "saddle_between": "the reactants' complex and the products' complex, by descents in DFT", "imaginary_mode_cm-1": "333i", "enthalpy_over_the_free_reactants_at_298_K_kJ_mol": {"ωB97M-V": 40.0, "PW6B95-D3(BJ)": 36.1, "PBE0-D3(BJ)": 40.5, "r²SCAN-D4": 38.3, "range": "4.4 kJ/mol, 11% of their mean size", "signs": "agree"}, "of_which_zero_point_kJ_mol": 6.1, "entropy_at_298_K_J_mol_K": -167.1, "parting": ["Mo–F 2.03 Å, order 0.43", "Si–H 1.76 Å, order 0.38"], "forming": ["Mo–H 1.82 Å, order 0.57", "Si–F 1.94 Å, order 0.47"], "other_bonds_between_the_two": ["Mo–Si 3.01 Å, order 0.22"], "charge_on_the_first_reactants_atoms_e": -0.05, "spin_on_them": 0.99, "structure_Å": "Mo 0.00 0.00 0.00; F 0.71 -1.58 0.54; F -1.05 -0.90 -1.20; F -0.07 1.68 -0.74; F 1.42 0.77 1.23; F -1.38 0.51 1.11; Si 2.91 2.95 -0.66; H 2.37 3.04 -2.04; H 4.32 3.42 -0.65; H 2.10 3.77 0.27; Si 2.93 0.71 0.02; H 3.68 0.39 1.26; H 1.57 0.10 -0.91; H 3.64 -0.11 -1.01"}], "lowest_complexes_found": [{"what": "the products' complex", "enthalpy_over_the_free_reactants_at_298_K_kJ_mol": {"ωB97M-V": -67.8, "PW6B95-D3(BJ)": -60.3, "PBE0-D3(BJ)": -49.7, "r²SCAN-D4": -46.2, "range": "21.6 kJ/mol, 39% of their mean size", "signs": "agree"}, "entropy_at_298_K_J_mol_K": -145.4, "parting": ["Mo–F 2.45 Å, order 0.14", "Si–H 5.13 Å, order 0.00"], "forming": ["Mo–H 1.65 Å, order 0.97", "Si–F 1.66 Å, order 0.86"], "charge_on_the_first_reactants_atoms_e": -0.15, "spin_on_them": 0.99}]}], "rates": {"°C": [100, 200, 300, 400], "log10_rate_constant_cm3_per_molecule_and_s": {"ωB97M-V": [-20.8, -19.4, -18.6, -17.9], "PW6B95-D3(BJ)": [-20.2, -19.0, -18.2, -17.6], "PBE0-D3(BJ)": [-20.8, -19.5, -18.6, -17.9], "r²SCAN-D4": [-20.5, -19.3, -18.4, -17.8], "range": [0.6, 0.5, 0.4, 0.3]}, "ωB97M-V_log10_chance_per_collision": [-11.3, -10.0, -9.2, -8.5], "ωB97M-V_limited_at_300_°C_by": "a saddle", "ωB97M-V_tunnelling_factor_at_the_highest_saddle": [1.1, 1.0, 1.0, 1.0]}, "run_times": ["search over shapes, conformers and spins, with the learned potential OrbMol-v2, 4 runs (6 to 8 atoms): 16 to 21 s each on 4 vCPUs (AMD EPYC, Intel Xeon).", "ωB97X-D3(BJ) relaxations and vibrations, and single points in four functionals, in PySCF, 2 runs (6 atoms): 750 to 1,001 s each on 16 vCPUs (AMD EPYC, Intel Xeon).", "ωB97X-D3(BJ) relaxations and vibrations, and single points in four functionals, in PySCF, 2 runs (8 atoms): 60 to 95 s each on 4 vCPUs (AMD EPYC).", "search for a reaction's path, with the learned potential OrbMol-v2, 2 runs (14 atoms): 314 to 546 s each on 16 vCPUs (AMD EPYC).", "ωB97X-D3(BJ) saddle search and vibrations, and single points in four functionals, in PySCF (14 atoms): 3,177 s on 16 vCPUs (AMD EPYC).", "ωB97X-V saddle search and vibrations, and single points in four functionals, in PySCF (14 atoms): 4,911 s on 32 vCPUs (AMD EPYC).", "ωB97X-D3(BJ) relaxation of a complex, its vibrations, and single points in four functionals, in PySCF (14 atoms): 1,274 s on 16 vCPUs (AMD EPYC).", "CCSD(T) in a triple-zeta basis, and MP2 in that and a quadruple-zeta one, in PySCF, 2 runs (6 atoms): 1,092 to 2,412 s each on 16 vCPUs (AMD EPYC).", "CCSD(T) in a triple-zeta basis, and MP2 in that and a quadruple-zeta one, in PySCF, 2 runs (8 atoms): 59 to 89 s each on 4 vCPUs (AMD EPYC)."]}